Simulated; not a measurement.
{"series": "Diffusion of B as an interstitial along grain boundaries of TiSi2 (C54)", "what_changes": "the boundary", "about": "These values are gathered from the members' own records, and the series may have further members that aren't given here. A pair of members is compared in the methods that have both. The methods disagree on it if two put it in opposite orders, each by more than any stated margin, and it's otherwise too close to tell if one is within that margin. Signs are counted likewise. A percentage is null where the mean size is within the margin. Agreement between methods doesn't show that they're right.", "quantities": [{"quantity": "migration barrier in the easiest direction, in eV", "methods_and_checks": ["r²SCAN forms and saddles in the DFT code, from a learned potential's search, with the other methods as single points on those structures, scaled to their own lattices. They're at 0 K, with one defect in a small periodic cell. Each migration barrier counts from the lowest state in its own cell, so a boundary that binds the mover can have a higher one than the crystal and still carry more. A migration barrier leaves out the cost of forming the defect. Antisites weren't sought beside a guest, while one of the host's own defects stands for any small group that was found with that atom less or more. Too few measurements could be compared to pass or fail our migration barriers in conducting compounds. The mean error of r²SCAN was 1.56 eV for 3 loosely measured activation energies of guests in films of TiN (205% of their size, with all of ours too high). Such measurements disagree widely, and a film may have open gaps between its grains."], "members": [{"member": "(011) twin boundary", "r²SCAN": 1.6, "PBEsol": 1.46, "RPBE": 1.46}, {"member": "(101) twin boundary", "r²SCAN": 1.83, "PBEsol": 1.77, "RPBE": 1.69}, {"member": "(131) twin boundary", "r²SCAN": 1.97, "PBEsol": 1.89, "RPBE": 1.81}, {"member": "(113) twin boundary", "r²SCAN": 1.3, "PBEsol": 1.4, "RPBE": 1.16}], "agreement": {"margin": 0.05, "all methods": {"on_each_member's_sign": {"agree": 4, "disagree": 0}, "on_each_pair's_order": {"agree": 6, "disagree": 0}}, "PBEsol against r²SCAN": {"on_each_member's_sign": {"agree": 4, "disagree": 0}, "on_each_pair's_order": {"agree": 6, "disagree": 0}, "mean_difference": -0.045, "mean_absolute_difference_as_percent_of_the_mean_size": 5.7, "mean_absolute_difference_in_changes_between_members_as_percent_of_their_mean_size": 33.0}, "RPBE against r²SCAN": {"on_each_member's_sign": {"agree": 4, "disagree": 0}, "on_each_pair's_order": {"agree": 6, "disagree": 0}, "mean_difference": -0.145, "mean_absolute_difference_as_percent_of_the_mean_size": 8.7, "mean_absolute_difference_in_changes_between_members_as_percent_of_their_mean_size": 2.7}}}, {"quantity": "segregation energy of the lowest state, in eV (negative where it's bound)", "methods_and_checks": ["r²SCAN forms and saddles in the DFT code, from a learned potential's search, with the other methods as single points on those structures, scaled to their own lattices. They're at 0 K, with one defect in a small periodic cell. Each migration barrier counts from the lowest state in its own cell, so a boundary that binds the mover can have a higher one than the crystal and still carry more. A migration barrier leaves out the cost of forming the defect. Antisites weren't sought beside a guest, while one of the host's own defects stands for any small group that was found with that atom less or more. Too few measurements could be compared to pass or fail our migration barriers in conducting compounds. The mean error of r²SCAN was 1.56 eV for 3 loosely measured activation energies of guests in films of TiN (205% of their size, with all of ours too high). Such measurements disagree widely, and a film may have open gaps between its grains."], "members": [{"member": "(011) twin boundary", "r²SCAN": -0.09, "PBEsol": -0.11, "RPBE": -0.09}, {"member": "(101) twin boundary", "r²SCAN": 0.22, "PBEsol": 0.2, "RPBE": 0.18}, {"member": "(131) twin boundary", "r²SCAN": -0.32, "PBEsol": -0.3, "RPBE": -0.31}, {"member": "(113) twin boundary", "r²SCAN": -0.74, "PBEsol": -0.85, "RPBE": -0.72}], "agreement": {"margin": 0.05, "all methods": {"on_each_member's_sign": {"agree": 4, "disagree": 0}, "on_each_pair's_order": {"agree": 6, "disagree": 0}}, "PBEsol against r²SCAN": {"on_each_member's_sign": {"agree": 4, "disagree": 0}, "on_each_pair's_order": {"agree": 6, "disagree": 0}, "mean_difference": -0.0325, "mean_absolute_difference_as_percent_of_the_mean_size": 12.4, "mean_absolute_difference_in_changes_between_members_as_percent_of_their_mean_size": 12.5}, "RPBE against r²SCAN": {"on_each_member's_sign": {"agree": 4, "disagree": 0}, "on_each_pair's_order": {"agree": 6, "disagree": 0}, "mean_difference": -0.0025, "mean_absolute_difference_as_percent_of_the_mean_size": 5.1, "mean_absolute_difference_in_changes_between_members_as_percent_of_their_mean_size": 6.1}}}, {"quantity": "migration barrier in the easiest direction less the perfect crystal's, in eV", "methods_and_checks": ["r²SCAN forms and saddles in the DFT code, from a learned potential's search, with the other methods as single points on those structures, scaled to their own lattices. They're at 0 K, with one defect in a small periodic cell. Each migration barrier counts from the lowest state in its own cell, so a boundary that binds the mover can have a higher one than the crystal and still carry more. A migration barrier leaves out the cost of forming the defect. Antisites weren't sought beside a guest, while one of the host's own defects stands for any small group that was found with that atom less or more. Too few measurements could be compared to pass or fail our migration barriers in conducting compounds. The mean error of r²SCAN was 1.56 eV for 3 loosely measured activation energies of guests in films of TiN (205% of their size, with all of ours too high). Such measurements disagree widely, and a film may have open gaps between its grains."], "members": [{"member": "(011) twin boundary", "r²SCAN": -0.1, "PBEsol": -0.29, "RPBE": -0.14}, {"member": "(101) twin boundary", "r²SCAN": 0.12, "PBEsol": 0.02, "RPBE": 0.09}, {"member": "(131) twin boundary", "r²SCAN": 0.27, "PBEsol": 0.14, "RPBE": 0.21}, {"member": "(113) twin boundary", "r²SCAN": -0.41, "PBEsol": -0.35, "RPBE": -0.44}], "agreement": {"margin": 0.05, "all methods": {"on_each_member's_sign": {"agree": 3, "disagree": 0, "too_close_to_tell": 1}, "on_each_pair's_order": {"agree": 6, "disagree": 0}}, "PBEsol against r²SCAN": {"on_each_member's_sign": {"agree": 3, "disagree": 0, "too_close_to_tell": 1}, "on_each_pair's_order": {"agree": 6, "disagree": 0}, "mean_difference": -0.09, "mean_absolute_difference_as_percent_of_the_mean_size": 53.3, "mean_absolute_difference_in_changes_between_members_as_percent_of_their_mean_size": 34.5}, "RPBE against r²SCAN": {"on_each_member's_sign": {"agree": 4, "disagree": 0}, "on_each_pair's_order": {"agree": 6, "disagree": 0}, "mean_difference": -0.04, "mean_absolute_difference_as_percent_of_the_mean_size": 17.8, "mean_absolute_difference_in_changes_between_members_as_percent_of_their_mean_size": 4.4}}}, {"quantity": "activation energy of that mover's dilute flux in the easiest direction less the perfect crystal's, in eV (with the segregation energy counted)", "methods_and_checks": ["r²SCAN forms and saddles in the DFT code, from a learned potential's search, with the other methods as single points on those structures, scaled to their own lattices. They're at 0 K, with one defect in a small periodic cell. Each migration barrier counts from the lowest state in its own cell, so a boundary that binds the mover can have a higher one than the crystal and still carry more. A migration barrier leaves out the cost of forming the defect. Antisites weren't sought beside a guest, while one of the host's own defects stands for any small group that was found with that atom less or more. Too few measurements could be compared to pass or fail our migration barriers in conducting compounds. The mean error of r²SCAN was 1.56 eV for 3 loosely measured activation energies of guests in films of TiN (205% of their size, with all of ours too high). Such measurements disagree widely, and a film may have open gaps between its grains."], "members": [{"member": "(011) twin boundary", "r²SCAN": -0.19, "PBEsol": -0.4, "RPBE": -0.23}, {"member": "(101) twin boundary", "r²SCAN": 0.34, "PBEsol": 0.22, "RPBE": 0.27}, {"member": "(131) twin boundary", "r²SCAN": -0.05, "PBEsol": -0.16, "RPBE": -0.1}, {"member": "(113) twin boundary", "r²SCAN": -1.15, "PBEsol": -1.21, "RPBE": -1.16}], "agreement": {"margin": 0.05, "all methods": {"on_each_member's_sign": {"agree": 3, "disagree": 0, "too_close_to_tell": 1}, "on_each_pair's_order": {"agree": 6, "disagree": 0}}, "PBEsol against r²SCAN": {"on_each_member's_sign": {"agree": 3, "disagree": 0, "too_close_to_tell": 1}, "on_each_pair's_order": {"agree": 6, "disagree": 0}, "mean_difference": -0.125, "mean_absolute_difference_as_percent_of_the_mean_size": 28.9, "mean_absolute_difference_in_changes_between_members_as_percent_of_their_mean_size": 10.0}, "RPBE against r²SCAN": {"on_each_member's_sign": {"agree": 3, "disagree": 0, "too_close_to_tell": 1}, "on_each_pair's_order": {"agree": 6, "disagree": 0}, "mean_difference": -0.0425, "mean_absolute_difference_as_percent_of_the_mean_size": 9.8, "mean_absolute_difference_in_changes_between_members_as_percent_of_their_mean_size": 4.1}}}]}